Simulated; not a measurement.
{"material": "I4mm Pb₂ZrTiO₆(100) [perovskite (110)] on F-43m CdTe(110)", "family": "junctions of semiconductors and insulators", "design": {"substrate": "CdTe", "film": "Pb2ZrTiO6", "fit": 1}, "method": "One abrupt interface between two stoichiometric slabs in vacuum, at 0 K, with the film strained to the substrate. Indices are on the axes of each space group's standard setting. Each crystal was relaxed beforehand in r²SCAN+rVV10 in VASP. The learned potential PET-MAD ranked its faces and endings, and with D3 chose the arrangement, and but for magnetic metals and some other magnets set the film's thinning and inner displacements and each slab's far face, which DFT holds as they are. r²SCAN+rVV10 in our DFT code (PAW, 480 eV, dipole correction) relaxed up to 6 Å on each side of the interface, and the same atoms of each slab alone, for up to three pairs of endings. The values are those of the pair with the highest work of separation less the cost of its two cuts, which is the potential's less what the bare slabs gain in DFT. That pair's bare film is then compared, by its shape, with a table, made once beforehand, of the substrates that this library's calculations relaxed for the same cut of its face. Here the most like of them lies clearly above the lowest in a cell that tiles this one, of those with no more paired anions. So the film is also started from that lowest slab, strained to fit, and relaxed and run in the same way as the search's. It ends 0.33 J/m² lower, so the work of separation, the film's bare levels and the dipole are that film's. The field that carries the film's band edges to the interface in the joined cell is still fitted with the search's own film. Band edges are those of the unstrained bulk crystals in HSE06, plus any spin–orbit shift, lined up by the atoms' potentials in each slab's middle, and followed to the interface along any field there. The spin–orbit shifts of Pb₂ZrTiO₆ are HSE06's own, on that build. They're how far the whole zone's edges move, against the mean potential, when the coupling is turned on. The spin–orbit shifts of CdTe are from r²SCAN in VASP.", "check_against_measurements": {"summary": "The valence offsets were compared with published measurements on 103 pairs, whatever face was measured, and the conduction offsets on 40, many of them derived from measured gaps. They were 0.91 and 0.93 eV off (root mean square). Half of the valence offsets were within 0.38 eV, but 19 missed by over 1 eV, and the worst by 3.9 eV. Sorted afterwards, those with a face that is said to be made neutral by a partly filled plane, or with a warning of a field, did no better than predicting no change, and those with a gap of over 6 eV were about 1.2 eV off. The work and the dipole are unchecked. About a fifth of the library was added after this comparison: most of its magnets, ordered alloys and semimetals, every crystal of over 24 atoms, and those with Pr, Nd or a noble gas.", "properties": {"valence offset": {"bar": "missed, with a mean error in a change of 0.92 eV, against a bar of 0.35 and 1.76 for predicting no change", "least_change_taken_as_resolved": "0.95 eV"}, "conduction offset": {"bar": "missed, with a mean error in a change of 0.70 eV, against a bar of 0.35 and 1.42 for predicting no change", "least_change_taken_as_resolved": "0.95 eV"}}}, "known_limit": "Our DFT code often warns that a k-mesh, which is shifted off Γ, lacks the crystal's symmetry. For 107 bulk crystals with that warning, the HSE06 gaps were within 0.1 eV of VASP's. Its effect on the slabs is untested.", "warnings": ["Pb₂ZrTiO₆ is a small ordered cell, which stands for a crystal whose mixed atoms are usually disordered. Its gap and band edges may differ from a random one's by a few tenths of an eV.", "Nothing tests how far the two crystals would react in time, or whether this interface could be grown. Other faces, endings or oxygen contents can give very different values."], "caution": "Some of these results are doubtful; see the notes after them.", "substrate": {"formula": "CdTe", "space_group": "F-43m", "lattice_lengths_A": [6.527, 6.527, 6.527], "face": "(110)", "cells_in_the_ending": 1, "outer_planes_before_relaxing": "CdTe, CdTe at 2.3 Å", "on_the_relaxed_bare_face": "each element's outermost atom lies at a depth of 0.0 Å for Te and 0.8 Å for Cd", "hse06_gap_eV": 1.29, "r2scan_rvv10_gap_without_spin_orbit_coupling_eV": 1.17, "spin_orbit_coupling_included": true, "bare_ionisation_energy_eV": 5.45, "bare_electron_affinity_eV": 4.16}, "film": {"formula": "Pb2ZrTiO6", "space_group": "I4mm", "lattice_lengths_A": [5.683, 5.683, 8.287], "face": "(100)", "cells_in_the_ending": 1, "outer_planes_before_relaxing": "O₂, Pb₂ZrTiO₂ at 1.5 Å, O₄ at 2.9 Å (the cut goes through a plane of O₄, and leaves it partly filled, with O₂)", "on_the_relaxed_bare_face": "each element's outermost atom lies at a depth of 0.0 Å for Pb, 0.3 Å for O, 1.8 Å for Zr and 2.2 Å for Ti", "note": "The lattice lengths are the unstrained crystal's, and the bare levels the strained film's.", "hse06_gap_eV": 3.11, "r2scan_rvv10_gap_without_spin_orbit_coupling_eV": 2.58, "spin_orbit_coupling_included": true, "bare_ionisation_energy_eV": 5.5, "bare_electron_affinity_eV": 2.39}, "fit": "2 cells of Pb₂ZrTiO₆(100) on 3 of CdTe(110), with [001] along [1-1-2], in 90.4 Å² and 200 atoms; the film is strained by −0.5% and −3.5% in the plane and +2.2% along its normal", "values": {"valence_offset_eV": null, "conduction_offset_eV": null, "work_of_separation_J_per_m2": 0.37, "shortest_distance_across_A": 2.18, "interface_dipole_eV": null, "alignment": null}, "standard_errors": {}, "definitions": {"valence_offset_eV": "The film's valence edge less the substrate's.", "conduction_offset_eV": "The film's conduction edge less the substrate's.", "work_of_separation_J_per_m2": "The energy to part the interface into two relaxed slabs, with the film still strained.", "shortest_distance_across_A": "The shortest distance between an atom of the substrate and one of the film.", "interface_dipole_eV": "How far joining raises the film's levels against the substrate's, from where a common vacuum level puts them."}, "search": ["the learned potential PET-MAD, with D3's dispersion, relaxed 32 placings, and has a work of separation of 0.70 J/m² for this one, against its own bare slabs", "CdTe ends, before relaxing and in one cell of its face, in CdTe, CdTe at 2.3 Å", "Pb₂ZrTiO₆ ends, before relaxing and in one cell of its face, in O₂, Pb₂ZrTiO₂ at 1.5 Å, O₄ at 2.9 Å (the cut goes through a plane of O₄, and leaves it partly filled, with O₂)", "Pb₂ZrTiO₆'s indices are on its ordered cell's axes, and its (100) is the (110) face of its parent perovskite"], "other_endings": [], "bonding": "shortest distance across 2.18 Å (O–Cd, the film's atom first); contacts within 1.17 times their covalent radii and 0.7 Å of both atoms' shortest: O–Cd 3.3 per nm² at 2.18–2.25 Å, Pb–Te 1.1 per nm² at 3.08 Å, Zr–Te 1.1 per nm² at 3.18 Å, Ti–Te 1.1 per nm² at 3.24 Å", "structure": {"cell_A": [[4.615, 6.527, 0.0], [-9.23, 6.527, 0.0], [0.0, 0.0, 56.0]], "symbols": "Cd Te Cd Te Cd Te Cd Te Cd Te Cd Te Cd Te Cd Te Cd Te Cd Te Cd Te Cd Te Cd Te Cd Te Cd Te Cd Te Cd Te Cd Te Cd Te Cd Te Cd Te Cd Te Cd Te Cd Te Cd Te Cd Te Cd Te Cd Te Cd Te Cd Te O O Pb Pb Zr Ti O O O O O O Pb Pb Zr Ti O O O O O O Pb Pb Zr Ti O O O O O O Pb Pb Zr Ti O O O O O O Pb Pb Zr Ti O O O O O O Pb Pb Zr Ti O O O O O O Pb Pb Zr Ti O O O O O O Pb Pb Zr Ti O O O O O O Pb Pb Zr Ti O O O O O O Pb Pb Zr Ti O O O O O O Pb Pb Zr Ti O O O O O O Pb Pb Zr Ti O O O O O O Pb Pb Zr Ti O O O O O O Pb Pb Zr Ti O O O O", "substrate_atoms": 60, "positions_from_the_learned_potential_A": [[-2.31, 10.26, 7.59], [-4.62, 11.57, 6.78], [-4.62, 6.46, 9.2], [-2.31, 8.11, 9.33], [-2.31, 9.79, 11.59], [-4.62, 11.42, 11.59], [-4.62, 13.05, 13.9], [-2.31, 8.16, 13.9], [-2.31, 9.79, 16.21], [-4.62, 11.42, 16.21], [-4.62, 6.53, 18.51], [-2.31, 8.16, 18.51], [-2.31, 9.79, 20.82], [-4.62, 11.42, 20.82], [-4.62, 6.53, 23.13], [-2.31, 8.16, 23.13], [-2.42, 9.65, 25.58], [-4.56, 11.53, 25.52], [-4.6, 6.19, 27.6], [-2.41, 7.99, 27.9], [2.3, 3.73, 7.59], [-0.0, 5.04, 6.78], [-4.62, 12.99, 9.2], [-6.93, 8.11, 9.33], [2.31, 3.26, 11.59], [0.0, 4.9, 11.59], [0.0, 6.53, 13.9], [-6.92, 8.16, 13.9], [2.31, 3.26, 16.21], [0.0, 4.9, 16.21], [0.0, 0.0, 18.51], [-6.92, 8.16, 18.51], [-6.92, 9.79, 20.82], [0.0, 4.9, 20.82], [0.0, 0.0, 23.13], [-6.92, 8.16, 23.13], [-6.79, 9.9, 25.32], [0.08, 4.91, 25.44], [-0.06, 0.55, 27.44], [-6.71, 8.08, 27.41], [-2.31, 3.73, 7.59], [-4.62, 5.04, 6.78], [-0.0, 6.46, 9.2], [2.3, 8.11, 9.33], [-2.31, 3.26, 11.59], [-4.62, 4.9, 11.59], [-4.62, 6.53, 13.9], [2.31, 8.16, 13.9], [-2.31, 3.26, 16.21], [-4.62, 4.9, 16.21], [0.0, 6.53, 18.51], [2.31, 8.16, 18.51], [-2.31, 3.26, 20.82], [-4.62, 4.9, 20.82], [0.0, 6.53, 23.13], [2.31, 8.16, 23.13], [-2.26, 3.36, 25.37], [-4.7, 4.71, 25.26], [0.07, 6.71, 27.54], [-2.43, 2.05, 27.87], [-7.38, 6.33, 49.22], [2.38, 4.28, 49.12], [-6.92, 8.54, 48.19], [-4.8, 11.7, 48.22], [-1.47, 2.12, 48.15], [1.25, 5.11, 47.99], [-2.45, 10.09, 48.23], [-0.15, 3.77, 48.19], [2.03, 4.6, 46.45], [-4.85, 9.52, 47.02], [-6.9, 5.95, 46.46], [0.04, 1.09, 46.72], [2.06, 7.03, 45.15], [-0.36, 3.57, 45.16], [-5.88, 10.13, 45.23], [-8.27, 6.92, 45.3], [-6.89, 8.35, 45.26], [-4.54, 11.74, 45.2], [-6.9, 6.05, 43.86], [0.08, 1.13, 43.78], [2.33, 4.41, 43.67], [-4.54, 9.28, 43.76], [-7.27, 8.47, 42.32], [-5.0, 11.68, 42.32], [-1.31, 1.94, 42.32], [0.99, 5.22, 42.32], [-2.29, 9.97, 42.33], [0.1, 3.55, 42.31], [2.33, 4.42, 40.96], [-4.53, 9.29, 40.88], [-6.9, 6.04, 40.77], [0.08, 1.12, 40.86], [1.96, 6.84, 39.41], [-0.38, 3.52, 39.42], [-5.92, 10.1, 39.41], [-8.24, 6.85, 39.41], [-6.9, 8.34, 39.42], [-4.52, 11.71, 39.41], [-6.9, 6.05, 38.05], [0.08, 1.13, 37.98], [2.33, 4.41, 37.87], [-4.54, 9.28, 37.95], [-7.27, 8.47, 36.51], [-5.0, 11.68, 36.51], [-1.31, 1.94, 36.51], [0.99, 5.22, 36.51], [-2.29, 9.97, 36.52], [0.1, 3.55, 36.5], [2.33, 4.42, 35.15], [-4.53, 9.29, 35.07], [-6.89, 5.94, 34.91], [0.12, 1.04, 35.15], [2.02, 6.89, 33.71], [-0.37, 3.49, 33.57], [-5.94, 10.1, 33.6], [-8.22, 6.85, 33.62], [-6.89, 8.31, 33.73], [-4.54, 11.7, 33.62], [-7.01, 6.1, 32.16], [-0.11, 1.17, 32.39], [2.38, 4.21, 31.91], [-4.42, 9.14, 32.44], [-7.01, 8.52, 30.43], [-4.74, 11.73, 30.87], [-1.12, 1.81, 30.71], [-3.75, 8.63, 30.78], [-2.27, 9.96, 30.81], [0.17, 3.47, 30.52], [-4.84, 9.57, 29.78], [0.21, 0.65, 29.67], [-2.77, 3.07, 49.22], [-2.23, 7.54, 49.12], [-2.31, 5.28, 48.19], [-0.18, 8.44, 48.22], [-6.09, 5.39, 48.15], [-3.37, 8.37, 47.99], [2.17, 6.83, 48.23], [-4.76, 7.03, 48.19], [-2.59, 7.86, 46.45], [-0.23, 6.25, 47.02], [-2.28, 2.69, 46.46], [-4.57, 4.36, 46.72], [-2.56, 10.29, 45.15], [-4.98, 6.83, 45.16], [-1.27, 6.87, 45.23], [-3.66, 3.66, 45.3], [-2.28, 5.09, 45.26], [0.08, 8.48, 45.2], [-2.28, 2.79, 43.86], [-4.53, 4.39, 43.78], [-2.28, 7.67, 43.67], [0.08, 6.01, 43.76], [-2.65, 5.21, 42.32], [-0.38, 8.41, 42.32], [-5.92, 5.2, 42.32], [-3.62, 8.48, 42.32], [2.33, 6.71, 42.33], [-4.52, 6.81, 42.31], [-2.28, 7.69, 40.96], [0.08, 6.02, 40.88], [-2.28, 2.78, 40.77], [-4.54, 4.38, 40.86], [-2.65, 10.1, 39.41], [-5.0, 6.78, 39.42], [-1.31, 6.83, 39.41], [-3.62, 3.59, 39.41], [-2.29, 5.07, 39.42], [0.1, 8.44, 39.41], [-2.28, 2.79, 38.05], [-4.53, 4.39, 37.98], [-2.28, 7.67, 37.87], [0.08, 6.01, 37.95], [-2.65, 5.21, 36.51], [-0.38, 8.41, 36.51], [-5.92, 5.2, 36.51], [-3.62, 8.48, 36.51], [2.33, 6.71, 36.52], [-4.52, 6.81, 36.5], [-2.28, 7.69, 35.15], [0.08, 6.02, 35.07], [-2.29, 2.6, 34.84], [-4.52, 4.24, 35.09], [-2.62, 10.19, 33.73], [-4.97, 6.9, 33.57], [-1.32, 6.82, 33.59], [-3.58, 3.56, 33.6], [-2.3, 5.05, 33.77], [0.11, 8.4, 33.41], [-2.26, 2.94, 32.05], [-4.53, 4.45, 32.23], [-2.13, 7.38, 31.77], [0.06, 5.73, 32.38], [-2.47, 5.24, 30.47], [-0.34, 8.36, 30.61], [-5.73, 5.12, 30.83], [0.94, 5.23, 30.9], [2.27, 6.63, 30.81], [-4.65, 6.96, 30.77], [-0.14, 6.05, 29.65], [-4.62, 4.73, 29.23]], "relaxed_positions_A": [[-2.31, 10.26, 7.59], [-4.62, 11.57, 6.78], [-4.62, 6.46, 9.2], [-2.31, 8.11, 9.33], [-2.31, 9.79, 11.59], [-4.62, 11.42, 11.59], [-4.62, 13.05, 13.9], [-2.31, 8.16, 13.9], [-2.31, 9.79, 16.21], [-4.62, 11.42, 16.21], [-4.62, 6.53, 18.51], [-2.31, 8.16, 18.51], [-2.31, 9.79, 20.82], [-4.62, 11.42, 20.82], [-4.62, 6.53, 23.13], [-2.31, 8.16, 23.13], [-2.42, 9.66, 25.57], [-4.57, 11.53, 25.53], [-4.58, 6.19, 27.61], [-2.41, 8.01, 27.89], [2.3, 3.73, 7.59], [-0.0, 5.04, 6.78], [-4.62, 12.99, 9.2], [-6.93, 8.11, 9.33], [2.31, 3.26, 11.59], [0.0, 4.9, 11.59], [0.0, 6.53, 13.9], [-6.92, 8.16, 13.9], [2.31, 3.26, 16.21], [0.0, 4.9, 16.21], [0.0, 0.0, 18.51], [-6.92, 8.16, 18.51], [-6.92, 9.79, 20.82], [0.0, 4.9, 20.82], [0.0, 0.0, 23.13], [-6.92, 8.16, 23.13], [-6.78, 9.89, 25.32], [0.08, 4.89, 25.43], [-0.06, 0.56, 27.46], [-6.71, 8.08, 27.43], [-2.31, 3.73, 7.59], [-4.62, 5.04, 6.78], [-0.0, 6.46, 9.2], [2.3, 8.11, 9.33], [-2.31, 3.26, 11.59], [-4.62, 4.9, 11.59], [-4.62, 6.53, 13.9], [2.31, 8.16, 13.9], [-2.31, 3.26, 16.21], [-4.62, 4.9, 16.21], [0.0, 6.53, 18.51], [2.31, 8.16, 18.51], [-2.31, 3.26, 20.82], [-4.62, 4.9, 20.82], [0.0, 6.53, 23.13], [2.31, 8.16, 23.13], [-2.27, 3.35, 25.36], [-4.7, 4.72, 25.26], [0.06, 6.68, 27.54], [-2.44, 2.04, 27.84], [-7.38, 6.34, 49.22], [2.38, 4.28, 49.12], [-6.92, 8.55, 48.2], [-4.8, 11.71, 48.22], [-1.47, 2.13, 48.15], [1.25, 5.12, 47.99], [-2.45, 10.1, 48.24], [-0.15, 3.77, 48.19], [2.02, 4.6, 46.45], [-4.85, 9.52, 47.02], [-6.9, 5.96, 46.46], [0.04, 1.1, 46.72], [2.06, 7.03, 45.15], [-0.37, 3.57, 45.16], [-5.89, 10.13, 45.23], [-8.27, 6.92, 45.3], [-6.9, 8.36, 45.26], [-4.54, 11.75, 45.2], [-6.9, 6.06, 43.86], [0.08, 1.13, 43.78], [2.33, 4.42, 43.67], [-4.54, 9.28, 43.76], [-7.27, 8.47, 42.32], [-5.0, 11.68, 42.32], [-1.31, 1.94, 42.32], [0.99, 5.22, 42.32], [-2.29, 9.98, 42.33], [0.09, 3.55, 42.31], [2.33, 4.43, 40.96], [-4.54, 9.29, 40.88], [-6.9, 6.05, 40.77], [0.08, 1.12, 40.86], [1.96, 6.84, 39.41], [-0.38, 3.52, 39.42], [-5.93, 10.1, 39.42], [-8.24, 6.86, 39.42], [-6.9, 8.34, 39.42], [-4.52, 11.71, 39.41], [-6.9, 6.06, 38.06], [0.08, 1.13, 37.98], [2.33, 4.42, 37.87], [-4.54, 9.28, 37.96], [-7.27, 8.47, 36.51], [-5.0, 11.68, 36.51], [-1.31, 1.94, 36.51], [0.99, 5.22, 36.51], [-2.29, 9.98, 36.52], [0.09, 3.55, 36.51], [2.33, 4.43, 35.15], [-4.54, 9.29, 35.07], [-6.89, 5.94, 34.91], [0.12, 1.04, 35.17], [2.04, 6.89, 33.69], [-0.35, 3.5, 33.58], [-5.95, 10.1, 33.61], [-8.2, 6.85, 33.63], [-6.9, 8.32, 33.74], [-4.54, 11.7, 33.61], [-7.02, 6.12, 32.16], [-0.13, 1.18, 32.41], [2.4, 4.22, 31.9], [-4.42, 9.13, 32.45], [-7.01, 8.5, 30.47], [-4.73, 11.71, 30.89], [-1.12, 1.81, 30.72], [-3.74, 8.62, 30.78], [-2.29, 9.97, 30.86], [0.17, 3.47, 30.53], [-4.83, 9.56, 29.79], [0.2, 0.66, 29.69], [-2.77, 3.07, 49.22], [-2.24, 7.55, 49.12], [-2.31, 5.28, 48.2], [-0.18, 8.44, 48.22], [-6.09, 5.39, 48.15], [-3.37, 8.38, 47.99], [2.16, 6.84, 48.24], [-4.77, 7.03, 48.19], [-2.59, 7.87, 46.45], [-0.24, 6.26, 47.02], [-2.28, 2.69, 46.46], [-4.58, 4.36, 46.72], [-2.56, 10.3, 45.15], [-4.98, 6.83, 45.16], [-1.27, 6.87, 45.23], [-3.66, 3.66, 45.3], [-2.28, 5.1, 45.26], [0.08, 8.49, 45.2], [-2.29, 2.8, 43.86], [-4.54, 4.4, 43.78], [-2.29, 7.68, 43.67], [0.08, 6.02, 43.76], [-2.65, 5.21, 42.32], [-0.38, 8.42, 42.32], [-5.93, 5.21, 42.32], [-3.62, 8.49, 42.32], [2.33, 6.71, 42.33], [-4.52, 6.82, 42.31], [-2.29, 7.69, 40.96], [0.08, 6.03, 40.88], [-2.29, 2.78, 40.77], [-4.54, 4.39, 40.86], [-2.65, 10.11, 39.41], [-5.0, 6.79, 39.42], [-1.31, 6.84, 39.42], [-3.62, 3.59, 39.42], [-2.29, 5.08, 39.42], [0.09, 8.45, 39.41], [-2.29, 2.8, 38.06], [-4.54, 4.4, 37.98], [-2.29, 7.68, 37.87], [0.08, 6.02, 37.96], [-2.65, 5.21, 36.51], [-0.38, 8.42, 36.51], [-5.93, 5.21, 36.51], [-3.62, 8.49, 36.51], [2.33, 6.71, 36.52], [-4.52, 6.82, 36.51], [-2.29, 7.69, 35.15], [0.08, 6.03, 35.07], [-2.28, 2.6, 34.84], [-4.52, 4.24, 35.09], [-2.61, 10.18, 33.73], [-4.96, 6.89, 33.56], [-1.32, 6.82, 33.6], [-3.57, 3.56, 33.6], [-2.3, 5.07, 33.78], [0.1, 8.41, 33.4], [-2.25, 2.95, 32.07], [-4.52, 4.47, 32.23], [-2.13, 7.36, 31.76], [0.06, 5.72, 32.37], [-2.48, 5.24, 30.51], [-0.32, 8.35, 30.6], [-5.74, 5.11, 30.83], [0.94, 5.22, 30.9], [2.24, 6.67, 30.84], [-4.65, 6.96, 30.78], [-0.15, 6.06, 29.66], [-4.66, 4.73, 29.23]], "largest_force_eV_per_A": 0.029}, "notes_on_the_results": {"warnings": ["Pb₂ZrTiO₆'s bare levels, and so the dipole, are those of its partly filled plane, and may be far from a real surface's. So may the line-up, where the crystals hardly bond.", "Alone, the slab of Pb₂ZrTiO₆ has rearranged, moving an atom of O by 3.0 Å. Its bare levels are that slab's, and the work is measured against it.", "In the joined cell, through much of the slab of Pb₂ZrTiO₆, some distances between neighbours have changed by about 0.4 Å beyond any strain, so it may no longer have the structure that is named.", "The joined cell is the search's own, and wasn't started again from the lower bare film, so it may not be the lowest. A lower one would have a higher work, and could have another line-up and dipole.", "The comparison with measurements had each search's own bare slabs and joined cell, so it doesn't test a work that is found this way.", "The comparison with measurements had no search of the whole zone, and took every spin–orbit shift from r²SCAN, so it doesn't test how the edges of Pb₂ZrTiO₆ are found here."], "why_null": "Values of valence_offset_eV, conduction_offset_eV, interface_dipole_eV and alignment that aren't known to be sound are left out."}, "run_times": ["structure search with the learned potential PET-MAD and D3 (200 atoms): 552 s on 16 vCPUs (Intel Xeon).", "r²SCAN+rVV10 potentials and edges of a bulk crystal in our DFT code, 2 runs (2 to 10 atoms): 4 to 7 s each on 16 vCPUs (AMD EPYC).", "HSE06 band edges of a bulk crystal in our DFT code, 2 runs (2 to 10 atoms): 9 to 39 s each on 16 vCPUs (AMD EPYC, Intel Xeon).", "r²SCAN+rVV10 relaxation of a slab in our DFT code, 3 runs (60 to 200 atoms): 56 to 612 s each on 16 vCPUs (AMD EPYC).", "r²SCAN+rVV10 single point of a slab in our DFT code, 3 runs (60 to 200 atoms): 73 to 720 s each on 16 vCPUs (AMD EPYC).", "r²SCAN+rVV10 relaxation of the film that starts from the table's slab in our DFT code (140 atoms): 464 s on 16 vCPUs (Intel Xeon).", "r²SCAN+rVV10 single point of the film that starts from the table's slab in our DFT code (140 atoms): 331 s on 16 vCPUs (Intel Xeon).", "HSE06 band edges of CdTe, at listed points and over the zone, in our DFT code (2 atoms): 10 s on 16 vCPUs (AMD EPYC).", "HSE06 band edges of Pb₂ZrTiO₆, at listed points and over the zone, in our DFT code (10 atoms): 21 s on 16 vCPUs (AMD EPYC).", "HSE06 band edges of Pb₂ZrTiO₆ over the zone, without and with spin–orbit coupling, each started from r²SCAN, in our DFT code (10 atoms): 351 s on 16 vCPUs (Intel Xeon)."]}